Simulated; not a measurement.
{"property": "segregation of a dopant, solute or vacancy to a planar fault", "host": "Ta", "host_structure": "bcc", "fault": "top of the slip by 1/2[1 -1 1] on (1 1 0)", "guest": "Al on a site of Ta", "series": ["Guests on sites of Ta at the top of the slip by 1/2[1 -1 1] on (1 1 0) in bcc Ta"], "definition": "A segregation energy is that of the cell with the guest at a site, less that with it at the reference, 10.6 Å from the fault's middle. A negative one means that the fault binds the guest. The crystal has slipped by 0.50 of the vector, where its energy is highest, so a negative one lowers the barrier to slip.", "method": "r²SCAN, with plane waves and PAW, in a fixed periodic cell of 108 sites, in which the faults lie 21 Å apart and the guest 9.3 Å from its images. The learned potential PET-MAD, which knows no charge, relaxed 15 starts, with the guest or its neighbours pushed off each site. r²SCAN relaxed every atom, from each ideal site, keeping each start's symmetry, with each atomic plane's centre held sideways. The plane waves faded out smoothly about a cutoff of 330 eV, with Gaussian smearing of 0.2 eV, and energies are taken to zero width. It was relaxed on 4×3×1 k-points, and its energy is on 7×6×2 (generalised). The DFT code's search for lower electronic states ran on each final structure, on the coarser mesh, and included magnetic ones. PBEsol and RPBE repeated the main sites as single points on r²SCAN's structures, at 300 and 300 eV. The structures were scaled by 0.993 for PBEsol and 1.010 for RPBE, which brings the pure host to that functional's own volume. There is no spin–orbit coupling, and no vibration or temperature. Neighbours are listed out to 3.49 Å, or to 1.22 times the nearest one's distance if that is more.", "known_errors": "These segregation energies haven't been checked against measurements. Wider or longer cells, or denser k-meshes, moved the energies of ten substitutional solutes in nonmagnetic elemental metals by 0.005 eV (5%) on average, and at most by 0.02. Larger cells weren't tried in compounds. A search with three times the starts and no symmetry changed one of 13 cases drawn at random, none of them an interstitial, by over 0.01 eV. That was Ni in TiN, by 0.06, which can leave its site in several directions. A metal's expansion is an estimate, corrected by the finer mesh's stress and a guessed stiffness, and can differ by 0.05 Å from its relaxed structure's.", "segregation_energy_on_the_site_nearest_the_fault's_middle_eV": {"r2SCAN": -0.106, "PBEsol": -0.099, "RPBE": -0.109}, "agreement": "The methods agree on the sign. They span 0.01, or 10% of their mean size.", "sites": [{"height_ang": -1.24, "segregation_energy_eV": {"r2SCAN": -0.106, "PBEsol": -0.099, "RPBE": -0.109}, "r2SCAN": {"without_the_guest": {"neighbours_ang": "6 Ta at 2.863, 2 Ta at 2.870, 2 Ta at 3.305, 2 Ta at 3.312", "bader_charge_e": -0.02}, "neighbours_ang": "2 Ta at 2.821, 1 Ta at 2.825, 1 Ta at 2.837, 1 Ta at 2.870, 1 Ta at 2.876, 1 Ta at 2.909, 1 Ta at 2.917, 1 Ta at 3.186, 1 Ta at 3.197, 1 Ta at 3.273, 1 Ta at 3.285", "move_off_the_site_ang": 0.15, "bader_charge_e": 0.0, "segregation_on_the_coarser_mesh_eV": -0.097}}, {"height_ang": -3.59, "segregation_energy_eV": {"r2SCAN": 0.034, "PBEsol": 0.044, "RPBE": 0.034}, "r2SCAN": {"without_the_guest": {"neighbours_ang": "2 Ta at 2.848, 4 Ta at 2.862, 2 Ta at 2.870, 2 Ta at 3.292, 2 Ta at 3.305, 2 Ta at 3.312", "bader_charge_e": 0.02}, "neighbours_ang": "1 Ta at 2.871, 5 Ta at 2.878, 2 Ta at 2.899, 2 Ta at 3.278, 2 Ta at 3.287, 2 Ta at 3.303", "move_off_the_site_ang": 0.01, "bader_charge_e": -0.02, "segregation_on_the_coarser_mesh_eV": 0.031}}, {"height_ang": -5.91, "segregation_energy_eV": {"r2SCAN": 0.05}, "r2SCAN": {"without_the_guest": {"neighbours_ang": "2 Ta at 2.848, 4 Ta at 2.862, 2 Ta at 2.867, 2 Ta at 3.292, 4 Ta at 3.307", "bader_charge_e": 0.01}, "neighbours_ang": "4 Ta at 2.872, 3 Ta at 2.878, 1 Ta at 2.885, 3 Ta at 3.289, 2 Ta at 3.295, 1 Ta at 3.304", "move_off_the_site_ang": 0.02, "bader_charge_e": -0.05, "segregation_on_the_coarser_mesh_eV": 0.069}}, {"height_ang": -8.25, "segregation_energy_eV": {"r2SCAN": 0.0}, "r2SCAN": {"without_the_guest": {"neighbours_ang": "6 Ta at 2.862, 2 Ta at 2.867, 6 Ta at 3.306", "bader_charge_e": 0.0}, "neighbours_ang": "2 Ta at 2.878, 5 Ta at 2.885, 1 Ta at 2.887, 5 Ta at 3.296, 1 Ta at 3.305", "move_off_the_site_ang": 0.0, "bader_charge_e": -0.07, "segregation_on_the_coarser_mesh_eV": 0.016}}, {"height_ang": -10.59, "role": "the reference", "stands_at_eV": 0.0, "r2SCAN": {"without_the_guest": {"neighbours_ang": "8 Ta at 2.862, 6 Ta at 3.305", "bader_charge_e": 0.0}, "neighbours_ang": "6 Ta at 2.882, 2 Ta at 2.885, 2 Ta at 3.292, 4 Ta at 3.297", "move_off_the_site_ang": 0.0, "bader_charge_e": -0.07}}], "change_in_the_fault's_energy_for_each_percent_of_those_sites_mJ_per_m2": {"about": "It's an estimate for dilute guests spread at random, with no segregation. One part sums the energies on the 6 atomic planes of Ta nearest the fault, and is uncertain by about 0.6, from the reference alone. The other is from the fault's own stress, as each per cent changes the lattice by −0.037%, taken as alike along all axes.", "r2SCAN": -1.3, "its_parts": {"from_the_sites": -0.9, "from_the_lattice": -0.4}}, "relaxation_volume_at_the_reference_from_the_cell's_pressure_r2SCAN_ang3": -2.0, "clean_fault_r2SCAN": {"energy_mJ_per_m2": 765, "expansion_along_the_normal_ang": 0.14, "volume_for_each_site_ang3": 18.17}, "perfect_crystal_r2SCAN": {"space_group": "Im-3m (229)", "unstrained_cell_to_which_the_indices_refer": {"a_ang": 3.305, "b_ang": 3.305, "c_ang": 3.305, "alpha": 90.0, "beta": 90.0, "gamma": 90.0}, "bulk_modulus_at_fixed_shape_and_sites_GPa": 200}, "structures_r2SCAN": {"about": "The atoms are those nearest the guest, in Å from it, with z along the fault's normal.", "cell_ang": [[7.633, -5.397, 0.0], [1.908, 10.794, 0.0], [-1.431, 0.0, 21.175]], "at_a_height_of_-1.24_ang": ["Al 0.000 0.000 0.000", "Ta -0.988 -1.365 -2.260", "Ta 0.981 1.382 -2.257", "Ta 0.934 -2.660 0.176", "Ta -0.941 2.670 0.180", "Ta 2.867 -0.017 0.129", "Ta -2.873 0.030 0.124", "Ta 1.395 0.048 2.552", "Ta -1.412 -0.024 2.552", "Ta 1.887 -1.339 -2.189", "Ta -1.895 1.355 -2.189", "Ta -1.910 -2.653 0.155", "Ta 1.902 2.674 0.158", "Ta -0.490 -2.756 2.654", "Ta 0.483 2.767 2.660", "Ta 2.368 -2.667 2.637", "Ta -2.378 2.692 2.639", "Ta -0.004 0.008 -4.541", "Ta -0.004 -4.040 -2.172", "Ta -0.005 4.055 -2.169", "Ta 3.822 1.357 -2.192", "Ta -3.830 -1.342 -2.195", "Ta -3.820 2.704 0.176", "Ta -4.263 0.011 2.632", "Ta -3.342 -2.709 2.638", "Ta 3.338 2.718 2.641", "Ta 0.485 -1.335 4.953", "Ta -0.492 1.345 4.952"], "at_the_reference": ["Al 0.000 0.000 0.000", "Ta 2.880 -0.005 -0.002", "Ta -2.880 0.005 0.002", "Ta 0.963 1.358 -2.353", "Ta -0.963 -1.358 2.353", "Ta 0.961 1.358 2.356", "Ta -0.961 -1.358 -2.356", "Ta -0.965 2.719 0.000", "Ta 0.965 -2.719 0.000", "Ta 1.900 2.688 0.000", "Ta -1.900 -2.688 0.000", "Ta -1.903 1.348 -2.331", "Ta 1.903 -1.348 2.331", "Ta -1.905 1.350 2.330", "Ta 1.905 -1.350 -2.330", "Ta 3.817 1.342 2.333", "Ta -3.817 -1.342 -2.333", "Ta -0.007 4.049 -2.333", "Ta 3.819 1.345 -2.334", "Ta -3.819 -1.345 2.334", "Ta 0.007 -4.049 2.333", "Ta 0.000 0.001 -4.674", "Ta 0.000 -0.001 4.674", "Ta -0.005 4.050 2.333", "Ta 0.005 -4.050 -2.333", "Ta 3.816 -2.699 0.000"]}, "run_times": ["r²SCAN relaxation of the perfect crystal, in the DFT code (1 atoms): 18 s on 8 vCPUs (AMD EPYC).", "r²SCAN single points of the perfect crystal, in the DFT code (9 atoms): 131 s on 8 vCPUs (AMD EPYC).", "r²SCAN relaxations and single points along a slip, in the DFT code (9 atoms): 742 s on 16 vCPUs (AMD EPYC).", "a search of a guest's sites and forms on the learned potential PET-MAD (108 atoms): 25 s on 16 vCPUs (Intel Xeon).", "r²SCAN runs of the wide cell without a guest, in the DFT code, 2 runs (108 atoms): 206 to 974 s each on 16 vCPUs (AMD EPYC).", "r²SCAN relaxation and single point of a guest at one site, in the DFT code, 5 runs (108 atoms): 1,434 to 2,239 s each on 16 vCPUs (AMD EPYC).", "PBEsol search for the perfect crystal's volume, in the DFT code (1 atoms): 7 s on 8 vCPUs (AMD EPYC).", "PBEsol single points on r²SCAN's structures, in the DFT code, 3 runs (108 atoms): 1,103 to 1,476 s each on 16 vCPUs (AMD EPYC 9755, Intel Xeon 6975P-C).", "RPBE search for the perfect crystal's volume, in the DFT code (1 atoms): 6 s on 8 vCPUs (AMD EPYC).", "RPBE single points on r²SCAN's structures, in the DFT code, 3 runs (108 atoms): 1,060 to 1,654 s each on 16 vCPUs (Intel Xeon, Intel Xeon 6975P-C)."]}